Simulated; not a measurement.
{"property": "nucleation of a metal on a surface: a small cluster, flat against heaped", "metal": "Cu", "atoms": 2, "substrate": "α-cristobalite SiO₂(101) with 4.9 NH₂ per nm²", "series": ["Cu clusters on α-cristobalite SiO₂(101) with 4.9 NH₂ per nm², by the number of atoms", "Clusters of 2 atoms on α-cristobalite SiO₂(101) with 4.9 NH₂ per nm², by the metal", "Clusters of 2 Cu atoms, by the substrate"], "slab": "The slab was cut from the bulk crystal, with two sheets of tetrahedra. Its lowest layers are held at the bulk's places, and their cut bonds are capped with H. Its top was annealed with the learned potential PET-MAD-S 1.6, and r²SCAN+rVV10 then chose among several forms. Its cell has 120 atoms. Its top sheet keeps the crystal's tilts. So a structure in which the slab's atoms have moved far can count some of that gain as binding.", "method": "Plane-wave PAW DFT, with a dipole correction, a 2×2 k-mesh and 0.03 eV of Gaussian smearing, from which the energies are extrapolated to none. r²SCAN+rVV10 (cutoff 570 eV) chose the structures. PBEsol (510 eV) and rev-vdW-DF2 (510 eV) relaxed those again wherever they give a value, with no wider search. All are on r²SCAN+rVV10's lattice. HSE06+D3(BJ) (510 eV) gives single points on r²SCAN+rVV10's structures. In the DFT code each final energy had a search for lower electronic states with collinear spins, which doesn't try every magnetic order. There is no spin–orbit, zero-point or thermal term, and no vibrations were calculated. The free atom is in each method's lowest state, which needn't be the real atom's.", "search": "The learned potentials PET-MAD-S v1.6.0 and PET-OMat-S v1.0.0 (with D3) and a third one relaxed 350 random, grown and altered starts, and any that split or came within 4.3 Å of its periodic image was dropped. r²SCAN+rVV10 at 450 eV on a 1×1 k-mesh shifted off Γ began to relax 16 of their low structures, and went on with 8, of which 3 had the full settings. A potential also chose some of the relaxations' steps, but every structure here ends on DFT's own forces (at most 0.06 eV/Å, or 0.08 in the other relaxed methods).", "definitions": "A cluster is heaped if an atom sits on top of others, or stands over 1.2 Å above one and clearly further from the slab, so an upright one counts. Any other is called flat, and can be tilted, puckered or even three-dimensional. Either may be a saddle. One under which a bond of the slab has parted counts apart, as reacted. Reactions, alloying and defects weren't searched for. But for their difference, the energies are of the lower of flat and heaped, and a positive binding is a gain.", "known_errors": "This method missed our own marks against measurements. In r²SCAN+rVV10, dimers' binding on metals had a median error of 47% (0.09 eV; always guessing the measured median gives 34%), too strong in 6 of 14, with the right sign in 10 of 11 changes over 0.1 eV. Lone atoms' binding, nearly all on metals, had a median error of 26% (0.53 eV; always guessing the measured median gives 15%), too strong in 21 of 26, with the right sign in 48 of 62 changes over 0.1 eV. Whether the flat cluster of six is the lower gave the observed wetting in 50 of 59 pairs, and wrongly said 'wets' in 9 and 'does not wet' in 0, while guessing that metals alone are wetted gets 50. No nitride, silica or passivated face was among these. A search of twice the effort from another seed, on 25 random pairs of this sort, ended over 0.1 eV lower for 8 of 129 structures and as much higher for 1 (by at most 1.2 eV, or 11% of that one's binding against free atoms). It found 6 forms that the first hadn't, and missed 3. With a denser mesh (and a metal one layer thicker) or a wider sheet, the binding per atom of 12 clusters of four against free atoms moved by at most 0.09 eV (2%). Heaped less flat moved by at most 0.11 eV (10% of its mean size), but for one case whose new search missed the lowest heap, by 2.0 eV.", "doubts": ["Some of these results are doubtful; see the notes after them."], "energies_eV": {"heaped less flat, for the whole cluster (positive if flat is lower)": {"r²SCAN+rVV10": 0.19, "PBEsol": 0.03, "rev-vdW-DF2": 0.11, "HSE06+D3(BJ)": 0.07}, "binding per atom, against lone adatoms": {"r²SCAN+rVV10": 1.0, "PBEsol": 0.97, "rev-vdW-DF2": 1.03, "HSE06+D3(BJ)": 0.97}, "binding of the last atom, against a lone adatom": {"r²SCAN+rVV10": 1.99, "PBEsol": 1.93, "rev-vdW-DF2": 2.06, "HSE06+D3(BJ)": 1.95}, "energy per atom over the bulk metal": {"r²SCAN+rVV10": 2.08, "PBEsol": 2.05, "rev-vdW-DF2": 1.79}, "binding per atom, against free atoms": {"r²SCAN+rVV10": 2.06, "PBEsol": 2.02, "rev-vdW-DF2": 1.81, "HSE06+D3(BJ)": 1.69}}, "agreement_on_the_sign": {"heaped less flat, for the whole cluster (positive if flat is lower)": "too close to tell, as a value is within 0.05 eV of zero", "binding per atom, against lone adatoms": "all 4 methods agree"}, "structures_in_r²SCAN+rVV10": {"surface_cell_ang": [[12.86, 0.0], [-2.05, 12.69]], "flat": {"shape": "a line", "raised_atoms": 0, "distances_between_neighbours_ang": [2.23], "each_atom's_nearest_in_the_slab_ang": ["N 2.07", "N 2.04"], "heights_over_the_clean_slab's_highest_atom_but_H_ang": [0.88, 0.64], "largest_move_of_a_slab_atom_but_H_ang": 0.4, "bader_charge_e": -0.07, "atoms'_Hirshfeld_moments_muB": [0.0, 0.0], "moment_of_the_cell_muB": 0.0, "highest_filled_and_lowest_empty_level_on_the_mesh_from_the_vacuum_eV": [-3.53, -1.12], "binding_within_the_cluster_lifted_off_and_frozen_eV": 2.25, "binding_of_that_frozen_cluster_to_the_slab_eV": 1.88, "distance_to_its_periodic_image_ang": 11.0, "atoms_from_its_middle_ang": ["Cu -0.37 -1.05 0.12", "Cu 0.37 1.05 -0.12"], "nearest_slab_atoms_ang": ["N 1.41 2.51 -1.08", "N -0.52 -2.99 -0.58", "H 2.35 2.52 -0.70", "H 0.15 -3.57 -0.08", "H -1.46 -3.36 -0.46", "H 1.03 3.46 -0.96", "Si -0.16 -2.62 -2.24", "Si 1.38 1.95 -2.73", "O 1.24 -1.82 -2.28", "H -3.26 -0.10 -0.03", "O -1.43 -1.76 -2.74", "O -0.11 1.63 -3.23", "O 2.27 0.60 -2.80"]}, "heaped": {"shape": "a line", "raised_atoms": 1, "distances_between_neighbours_ang": [2.26], "each_atom's_nearest_in_the_slab_ang": ["H 2.51", "N 2.05, N 2.07"], "heights_over_the_clean_slab's_highest_atom_but_H_ang": [2.01, 0.46], "largest_move_of_a_slab_atom_but_H_ang": 0.22, "bader_charge_e": -0.09, "atoms'_Hirshfeld_moments_muB": [0.0, 0.0], "moment_of_the_cell_muB": 0.0, "highest_filled_and_lowest_empty_level_on_the_mesh_from_the_vacuum_eV": [-3.49, -1.15], "binding_within_the_cluster_lifted_off_and_frozen_eV": 2.23, "binding_of_that_frozen_cluster_to_the_slab_eV": 1.7, "distance_to_its_periodic_image_ang": 11.4, "atoms_from_its_middle_ang": ["Cu -0.10 -0.82 0.77", "Cu 0.10 0.82 -0.77"], "nearest_slab_atoms_ang": ["N 1.86 1.78 -1.19", "N -1.70 1.44 -1.59", "H -2.31 1.01 -0.90", "H 1.91 2.45 -0.43", "H 2.56 1.07 -0.99", "H 1.51 -1.27 -1.10", "H -1.81 2.45 -1.54", "O -0.95 -0.58 -3.28", "Si -1.81 0.77 -3.19", "Si 2.07 2.49 -2.76"]}}, "states_in_HSE06+D3(BJ)": {"flat": {"moment_of_the_cell_muB": 0.0, "highest_filled_and_lowest_empty_level_on_the_mesh_from_the_vacuum_eV": [-3.64, -1.11]}, "heaped": {"moment_of_the_cell_muB": 0.0, "highest_filled_and_lowest_empty_level_on_the_mesh_from_the_vacuum_eV": [-3.98, -1.1]}, "clean slab": {"band_edges_from_the_vacuum_on_a_2x2_mesh_through_Gamma_eV": [-6.7, -0.61]}, "D3's_part_of_heaped_less_flat_which_can_jump_with_coordination_eV": 0.07}, "lone_adatom": {"binding_against_the_free_atom_eV": {"r²SCAN+rVV10": 1.07, "PBEsol": 1.05, "rev-vdW-DF2": 0.78, "HSE06+D3(BJ)": 0.72}, "in_r²SCAN+rVV10": {"each_atom's_nearest_in_the_slab_ang": ["N 2.06, N 2.07"], "heights_over_the_clean_slab's_highest_atom_but_H_ang": [0.45], "largest_move_of_a_slab_atom_but_H_ang": 0.19, "bader_charge_e": 0.01, "atoms'_Hirshfeld_moments_muB": [0.6], "moment_of_the_cell_muB": 1.0, "highest_filled_and_lowest_empty_level_on_the_mesh_from_the_vacuum_eV": [-2.31, -1.4]}}, "free_atom's_unpaired_electrons": {"r²SCAN+rVV10": 1.0, "PBEsol": 1.0, "rev-vdW-DF2": 1.0, "HSE06+D3(BJ)": 1.0}, "bulk_metal_cohesive_energy_eV": {"r²SCAN+rVV10": 4.14, "PBEsol": 4.08, "rev-vdW-DF2": 3.6}, "clean_slab_in_r²SCAN+rVV10": {"band_edges_from_the_vacuum_on_a_2x2_mesh_through_Gamma_eV": [-5.94, -0.5]}, "notes_on_the_results": {"doubts": ["Under the flat cluster, a slab atom over 4.5 Å away moved by 1.1 Å, so its energy may include a change of the surface itself."]}, "run_times": ["relaxations with a learned potential, and not DFT, 6 runs (121 to 122 atoms): 1 to 10 s each on one shared H100.", "search for a cluster's structures on the learned potential PET-MAD-S v1.6.0, 2 runs (121 to 122 atoms): 448 to 1,007 s each on 8 vCPUs (AMD EPYC, Intel Xeon).", "search for a cluster's structures on the learned potential PET-OMat-S v1.0.0, 2 runs (121 to 122 atoms): 402 to 625 s each on 8 vCPUs (Intel Xeon).", "r²SCAN+rVV10 points of a first look at a cluster, in the DFT code, 11 runs (121 to 122 atoms): 125 to 400 s each on 8 vCPUs (AMD EPYC, AMD EPYC 9755, Intel Xeon).", "r²SCAN+rVV10 points of a first look at a cluster (first steps chosen on PET-MAD-S v1.6.0, corrected to them), in the DFT code, 4 runs (121 to 122 atoms): 214 to 462 s each on 8 vCPUs (AMD EPYC 9755, Intel Xeon).", "r²SCAN+rVV10 points of a first look at a cluster (first steps chosen on PET-OMat-S v1.0.0, corrected to them), in the DFT code, 9 runs (121 to 122 atoms): 136 to 624 s each on 8 vCPUs (AMD EPYC, AMD EPYC 9755, Intel Xeon).", "r²SCAN+rVV10 points that relax a cluster (first steps chosen on PET-OMat-S v1.0.0, corrected to them), in the DFT code, 2 runs (122 atoms): 168 to 631 s each on 8 vCPUs (AMD EPYC 9755).", "r²SCAN+rVV10 points that relax a cluster, in the DFT code, 8 runs (121 to 122 atoms): 82 to 420 s each on 8 vCPUs (AMD EPYC, AMD EPYC 9755, Intel Xeon).", "r²SCAN+rVV10 points that relax a cluster (first steps chosen on PET-MAD-S v1.6.0, corrected to them), in the DFT code, 2 runs (121 to 122 atoms): 75 to 371 s each on 8 vCPUs (AMD EPYC, AMD EPYC 9755).", "r²SCAN+rVV10 points that relax a cluster, with the search for lower states (first steps chosen on PET-OMat-S v1.0.0, corrected to them), in the DFT code (122 atoms): 564 s on 16 vCPUs (Intel Xeon 6975P-C).", "r²SCAN+rVV10 points that relax a cluster, with the search for lower states, in the DFT code, 2 runs (121 to 122 atoms): 479 to 606 s each on 16 vCPUs (Intel Xeon 6975P-C).", "r²SCAN+rVV10 points that relax a cluster, with the search for lower states (first steps chosen on PET-MAD-S v1.6.0, corrected to them), in the DFT code, 2 runs (121 to 122 atoms): 809 to 1,300 s each on 16 vCPUs (AMD EPYC 9755, Intel Xeon).", "PBEsol points that relax a cluster, with the search for lower states (first steps chosen on PET-OMat-S v1.0.0, corrected to them), in the DFT code (122 atoms): 218 s on 16 vCPUs (Intel Xeon 6975P-C).", "rev-vdW-DF2 points that relax a cluster, with the search for lower states (first steps chosen on PET-OMat-S v1.0.0, corrected to them), in the DFT code (122 atoms): 436 s on 16 vCPUs (Intel Xeon).", "HSE06+D3(BJ) single point of a cluster on its slab, with the search for lower states, in the DFT code, 3 runs (121 to 122 atoms): 1,533 to 2,476 s each on 32 vCPUs (AMD EPYC 9755).", "r²SCAN+rVV10 single points of a cluster lifted off its slab, with the search for lower states, in the DFT code, 2 runs (2 atoms): 63 to 92 s each on 8 vCPUs (AMD EPYC 9755, Intel Xeon).", "PBEsol points that relax a cluster, with the search for lower states, in the DFT code, 2 runs (121 to 122 atoms): 267 to 547 s each on 16 vCPUs (AMD EPYC 9755, Intel Xeon).", "rev-vdW-DF2 points that relax a cluster, with the search for lower states, in the DFT code, 2 runs (121 to 122 atoms): 375 to 605 s each on 16 vCPUs (AMD EPYC 9755, Intel Xeon).", "r²SCAN+rVV10 relaxation of a clean slab (120 atoms): 215 s on 16 vCPUs (AMD EPYC).", "test of whether clusters break a slab's bonds, on the learned potential PET-MAD-S v1.6.0 (124 atoms): 490 s on 4 vCPUs (AMD EPYC).", "test of whether clusters break a slab's bonds, on the learned potential PET-OMat-S v1.0.0 (124 atoms): 428 s on 4 vCPUs (AMD EPYC).", "drawing of a cluster's random starts, 14 runs (121 to 126 atoms): 2 to 5 s each on 4 vCPUs (AMD EPYC, Intel Xeon).", "PBEsol relaxation of a clean slab, 2 runs (120 atoms): 214 to 246 s each on 16 vCPUs (Intel Xeon).", "rev-vdW-DF2 relaxation of a clean slab, 2 runs (120 atoms): 66 to 260 s each on 16 vCPUs (AMD EPYC, Intel Xeon).", "r²SCAN+rVV10 single point of a clean slab, with the search for lower states, in the DFT code (120 atoms): 260 s on 16 vCPUs (Intel Xeon).", "r²SCAN+rVV10 states of a free atom in the DFT code (1 atoms): 40 s on 8 vCPUs (AMD EPYC).", "r²SCAN+rVV10 relaxation of a bulk metal in the DFT code (1 atoms): 10 s on 8 vCPUs (AMD EPYC).", "r²SCAN+rVV10 single point of a clean slab, for its band edges, in the DFT code (120 atoms): 12 s on 32 vCPUs (AMD EPYC).", "PBEsol single point of a clean slab, with the search for lower states, in the DFT code (120 atoms): 73 s on 16 vCPUs (AMD EPYC).", "PBEsol states of a free atom in the DFT code (1 atoms): 11 s on 8 vCPUs (AMD EPYC).", "PBEsol relaxation of a bulk metal in the DFT code (1 atoms): 8 s on 8 vCPUs (AMD EPYC).", "rev-vdW-DF2 single point of a clean slab, with the search for lower states, in the DFT code (120 atoms): 179 s on 16 vCPUs (Intel Xeon).", "rev-vdW-DF2 states of a free atom in the DFT code (1 atoms): 20 s on 8 vCPUs (AMD EPYC).", "rev-vdW-DF2 relaxation of a bulk metal in the DFT code (1 atoms): 8 s on 8 vCPUs (AMD EPYC).", "HSE06+D3(BJ) single point of a clean slab, with the search for lower states, in the DFT code (120 atoms): 1,652 s on 32 vCPUs (AMD EPYC 9755).", "HSE06+D3(BJ) states of a free atom in the DFT code (1 atoms): 29 s on 8 vCPUs (AMD EPYC).", "HSE06+D3(BJ) single point of a clean slab, for its band edges, in the DFT code (120 atoms): 156 s on 32 vCPUs (AMD EPYC 9755)."]}